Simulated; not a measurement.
{"formula": "Gd3Al4CmO12", "space_group": "Pm", "property": "Bader charges", "method": {"name": "r²SCAN, with Bader's analysis of the density", "program": "our DFT code", "known_error": "In our tests on over 100 crystals, our DFT code's and VASP's mean charges of an element differed by 0.01 e in the median, and by about 0.3 e at most, in perchlorates, where our DFT code's match a calculation with all the electrons."}, "notes": ["A Bader charge is not an oxidation state: in a salt it's usually smaller, and in an alloy it also counts how the atoms share the space.", "Our own script averages the atoms' charges, and gives any maximum of the density on a bond between two like atoms of a non-metal or metalloid to those atoms.", "The values leave out spin–orbit coupling.", "The remaining notes are on the crystal's structure and ground state.", "Nearly all the compounds of Cm from which the hull is built are copies of like elements' compounds, so a missing competing phase is likelier than usual.", "The gap in r²SCAN is typically 20 to 30% too narrow, by our tests.", "With spin–orbit coupling a gap in r²SCAN is usually too narrow, so it needn't be nearer the real one than the gap without.", "r²SCAN can choose the wrong magnetic order, or give one to a crystal that really has none."], "structure": {"cell": {"a": 5.266, "b": 7.464, "c": 5.308, "beta": 90.09}, "sites": [["Gd", "1a", 0, 0, 0], ["Gd", "1a", 0.484, 0, 0.4984], ["Gd", "1b", 0.5, 0.5, 0.4248], ["Al", "2c", 0.4914, 0.2487, 0.9618], ["Al", "2c", 0.9912, 0.2488, 0.4625], ["Cm", "1b", 0.9829, 0.5, 0.9295], ["O", "1a", 0.5655, 0, 0.9457], ["O", "1a", 0.9184, 0, 0.4489], ["O", "1b", 0.0647, 0.5, 0.4712], ["O", "1b", 0.4246, 0.5, 0.9778], ["O", "2c", 0.2092, 0.21, 0.7446], ["O", "2c", 0.2729, 0.2101, 0.2441], ["O", "2c", 0.7074, 0.2882, 0.6775], ["O", "2c", 0.7714, 0.285, 0.1815]], "relaxed_in": "r²SCAN", "starting_structure": "a guess, made by putting other elements into another crystal's structure, with its cell estimated from like compounds, by learned potentials and a fit to DFT's volumes"}, "values": {"mean_charges_e": {"Gd": 2.16, "Al": 2.59, "Cm": 2.11, "O": -1.58}, "mean_basin_volumes_Å3": {"Gd": 13.5, "Al": 3.1, "Cm": 15.4, "O": 11.7}}, "ground_state": {"method": "r²SCAN", "program": "our DFT code", "energy_above_hull_meV_per_atom": 2, "magnetic_order": "ferrimagnetic"}, "run_times": {"this_property": ["Our DFT code, r²SCAN single point with Bader charges (20 atoms, 200 k-points, spin-polarised): 87 s on 16 vCPUs (Intel Xeon)."]}}